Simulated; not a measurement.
{"property": "nucleation of a metal on a surface: a small cluster", "metal": "Rh", "atoms": 3, "substrate": "Si(100)-(2×1), with one Cl on each dimer atom", "series": ["Rh clusters on Si(100)-(2×1), with one Cl on each dimer atom, by the number of atoms", "Clusters of 3 atoms on Si(100)-(2×1), with one Cl on each dimer atom, by the metal", "Clusters of 3 Rh atoms, by the substrate"], "slab": "The slab was cut from the bulk crystal, with 7 atomic layers and an H-capped back. The lowest 2 layers and their H are held. Its cell has 80 atoms.", "method": "Plane-wave PAW DFT, with a dipole correction, a 2×2 k-mesh shifted off Γ and 0.03 eV of Gaussian smearing, from which the energies are extrapolated to none. r²SCAN+rVV10 (cutoff 510 eV) chose the structures. PBEsol (510 eV) and rev-vdW-DF2 (510 eV) relaxed those again wherever they give a value, with no wider search. All are on r²SCAN+rVV10's lattice. In the DFT code each final energy had a search for lower electronic states with collinear spins, which doesn't try every magnetic order. There is no spin–orbit, zero-point or thermal term, and no vibrations were calculated. The free atom is in each method's lowest state, which needn't be the real atom's.", "search": "The learned potentials PET-MAD-S v1.6.0 and PET-OMat-S v1.0.0 (with D3) and a third one relaxed 530 random, grown and altered starts, and any that split or came within 4.3 Å of its periodic image was dropped. r²SCAN+rVV10 at 450 eV on a 1×1 k-mesh shifted off Γ began to relax 9 of their low structures, and went on with 2, of which 1 had the full settings. A potential also chose some of the relaxations' steps, but every structure here ends on DFT's own forces (at most 0.06 eV/Å, or 0.08 in the other relaxed methods).", "definitions": "On the learned potentials most of this metal's clusters break bonds of this surface, so flat and heaped ones aren't compared. The energies are of the lowest structure that was met by relaxing clusters onto the surface, and include any reaction, so the binding against free atoms is only a lower bound. A positive binding is a gain.", "known_errors": "This method missed our own marks against measurements. In r²SCAN+rVV10, dimers' binding on metals had a median error of 47% (0.09 eV; always guessing the measured median gives 34%), too strong in 6 of 14, with the right sign in 10 of 11 changes over 0.1 eV. Lone atoms' binding, nearly all on metals, had a median error of 26% (0.53 eV; always guessing the measured median gives 15%), too strong in 21 of 26, with the right sign in 48 of 62 changes over 0.1 eV. Whether the flat cluster of six is the lower gave the observed wetting in 50 of 59 pairs, and wrongly said 'wets' in 9 and 'does not wet' in 0, while guessing that metals alone are wetted gets 50. No nitride, silica or passivated face was among these. A search of twice the effort from another seed, on 5 random pairs of this sort, ended over 0.1 eV lower for 3 of 10 structures and as much higher for 1 (by at most 0.6 eV, or 4% of that one's binding against free atoms).", "doubts": ["Some of these results are doubtful; see the notes after them."], "energies_eV": {"binding per atom, against lone adatoms": {"r²SCAN+rVV10": 0.54, "PBEsol": 0.51, "rev-vdW-DF2": 0.58}, "energy per atom over the bulk metal": {"r²SCAN+rVV10": 0.29, "PBEsol": 0.06, "rev-vdW-DF2": 0.33}, "binding per atom, against free atoms": {"r²SCAN+rVV10": 5.5, "PBEsol": 6.61, "rev-vdW-DF2": 5.79}}, "agreement_on_the_sign": {"binding per atom, against lone adatoms": "all 3 methods agree"}, "structures_in_r²SCAN+rVV10": {"surface_cell_ang": [[10.87, 0.0], [0.0, 10.87]], "lowest": {"shape": "planar", "distances_between_neighbours_ang": [2.91, 2.96], "each_atom's_nearest_in_the_slab_ang": ["Si 2.22, Si 2.26, Si 2.30, Si 2.35, Si 2.44", "Si 2.34, Si 2.36, Si 2.48, Si 2.48, Si 2.57, Si 2.68", "Si 2.36, Si 2.38, Si 2.44, Si 2.50, Si 2.52, Si 2.69"], "heights_over_the_clean_slab's_highest_atom_but_H_ang": [-2.91, -2.97, -2.89], "slab_bonds_parted": {"Si–Si": 7}, "largest_move_of_a_slab_atom_but_H_ang": 3.2, "bader_charge_e": -3.24, "atoms'_Hirshfeld_moments_muB": [0.0, 0.0, 0.0], "moment_of_the_cell_muB": 0.0, "work_function_eV": 5.33, "binding_within_the_cluster_lifted_off_and_frozen_eV": 3.3, "binding_of_that_frozen_cluster_to_the_slab_eV": 13.2, "distance_to_its_periodic_image_ang": 8.0, "atoms_from_its_middle_ang": ["Rh 1.15 -1.12 0.01", "Rh -1.77 -0.63 -0.05", "Rh 0.63 1.75 0.03"], "nearest_slab_atoms_ang": ["Si 0.55 -3.16 0.66", "Si -0.12 0.02 1.50", "Si 0.01 0.00 -1.65", "Si -1.73 1.71 0.03", "Si 3.13 -0.46 1.09", "Si 2.44 -2.48 -1.53", "Si -0.64 3.44 1.26", "Si -3.51 0.61 1.21", "Si 1.14 4.20 -0.19", "Si -4.28 -1.18 -0.20", "Si -2.85 -2.61 -1.50", "Si 2.59 2.79 -1.49", "Si -1.53 -1.23 -2.93", "Si 1.22 1.52 -2.95", "Si 3.97 1.36 -0.22"]}}, "lone_adatom": {"binding_against_the_free_atom_eV": {"r²SCAN+rVV10": 4.95, "PBEsol": 6.11, "rev-vdW-DF2": 5.21}, "in_r²SCAN+rVV10": {"each_atom's_nearest_in_the_slab_ang": ["Si 2.32, Si 2.37, Si 2.37, Si 2.44, Si 2.44, Si 2.56"], "heights_over_the_clean_slab's_highest_atom_but_H_ang": [-3.33], "largest_move_of_a_slab_atom_but_H_ang": 0.24, "bader_charge_e": -0.83, "atoms'_Hirshfeld_moments_muB": [0.0], "moment_of_the_cell_muB": 0.0, "work_function_eV": 5.75}}, "free_atom's_unpaired_electrons": {"r²SCAN+rVV10": 3.0, "PBEsol": 3.0, "rev-vdW-DF2": 3.0, "HSE06+D3(BJ)": 3.0}, "bulk_metal_cohesive_energy_eV": {"r²SCAN+rVV10": 5.79, "PBEsol": 6.67, "rev-vdW-DF2": 6.11}, "clean_slab_in_r²SCAN+rVV10": {"band_edges_from_the_vacuum_on_a_2x2_mesh_through_Gamma_eV": [-6.15, -4.9]}, "other_runs": "Those of the lone adatom, the clean slab and the other references are in this pair's record of two atoms, and each smaller cluster's in its own.", "notes_on_the_results": {"doubts": ["The lone adatom lies 3.3 Å below the slab's highest atom but H, and so in the surface or a hollow of it.", "An atom of the lowest cluster of 2 lies 3.3 Å below the slab's highest atom but H, and so in the surface or a hollow of it.", "An atom of the lowest cluster lies 3.0 Å below the slab's highest atom but H, and so in the surface or a hollow of it.", "The cluster that the energies use lies wholly beneath the slab's top layer, so they say nothing of how the metal binds to this surface or wets it.", "On the learned potentials, bonds of the slab parted under 88% of the clusters of four that were let down on it. Such structures are many, so a lower one may well have been missed, for the lone adatom too."]}, "run_times": ["relaxations with a learned potential, and not DFT, 2 runs (83 atoms): 15 to 21 s each on one shared H100.", "search for a cluster's structures on the learned potential PET-MAD-S v1.6.0 (83 atoms): 1,376 s on 8 vCPUs (AMD EPYC).", "search for a cluster's structures on the learned potential PET-OMat-S v1.0.0 (83 atoms): 1,246 s on 8 vCPUs (AMD EPYC).", "r²SCAN+rVV10 points of a first look at a cluster, in the DFT code, 6 runs (83 atoms): 109 to 243 s each on 8 vCPUs (AMD EPYC, AMD EPYC 9755).", "r²SCAN+rVV10 points of a first look at a cluster (first steps chosen on PET-OMat-S v1.0.0, corrected to them), in the DFT code, 2 runs (83 atoms): 118 to 228 s each on 8 vCPUs (AMD EPYC 9755).", "r²SCAN+rVV10 points of a first look at a cluster (first steps chosen on PET-MAD-S v1.6.0, corrected to them), in the DFT code (83 atoms): 112 s on 8 vCPUs (AMD EPYC).", "r²SCAN+rVV10 points that relax a cluster (first steps chosen on PET-OMat-S v1.0.0, corrected to them), in the DFT code, 2 runs (83 atoms): 67 to 118 s each on 8 vCPUs (AMD EPYC 9755).", "r²SCAN+rVV10 points that relax a cluster, with the search for lower states (first steps chosen on PET-OMat-S v1.0.0, corrected to them), in the DFT code (83 atoms): 214 s on 16 vCPUs (AMD EPYC).", "PBEsol points that relax a cluster, with the search for lower states (first steps chosen on PET-OMat-S v1.0.0, corrected to them), in the DFT code (83 atoms): 211 s on 16 vCPUs (Intel Xeon).", "rev-vdW-DF2 points that relax a cluster, with the search for lower states (first steps chosen on PET-OMat-S v1.0.0, corrected to them), in the DFT code (83 atoms): 243 s on 16 vCPUs (AMD EPYC 9755).", "r²SCAN+rVV10 single points of a cluster lifted off its slab, with the search for lower states, in the DFT code (3 atoms): 838 s on 8 vCPUs (AMD EPYC)."]}